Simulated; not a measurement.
{"series": "Adsorption of the compounds SiX4 on Si(110), with one H on each top Si atom, beyond DFT", "what_changes": "the ligands", "about": "These values are gathered from the members' own records, and the series may have further members that aren't given here. A pair of members is compared in the methods that have both. The methods disagree on it if two put it in opposite orders, each by more than any stated margin, and it's otherwise too close to tell if one is within that margin. Signs are counted likewise. A percentage is null where the mean size is within the margin. Agreement between methods doesn't show that they're right.", "quantities": [{"quantity": "adsorption energy, in eV", "methods_and_checks": ["Plane-wave PAW DFT, with one adsorbate in a periodic slab's cell. A learned potential proposed the poses, r²SCAN+rVV10 relaxed the best, and the other functionals took its lowest structure, which they relaxed again on metals and left as it was elsewhere, so another form may be lower in them. Each value is for the lowest structure found in which the adsorbate stays whole, counted from the clean slab and the free adsorbate, and is negative for binding. A member that reacted in every start, or in effect in its lowest structure, is missing. Reactions weren't searched for and no barrier was calculated, so a member with no remark on a lower product may be only metastable too. Members can also differ in their cell, as each one's coverage shows, and unlike surfaces in their slab's thickness and in how fully they're ended. The methods beyond DFT are single points on r²SCAN+rVV10's structures. The RPA takes the whole slab and PBEsol's orbitals, and rSE adds renormalised single excitations. A CCSD(T)-corrected value is RPA+rSE's on the slab, or failing that r²SCAN+rVV10's, plus CCSD(T)'s difference from it on a capped cluster."], "members": [{"member": "SiH4", "note": "0.8 per nm²; no bond to the surface; in r²SCAN+rVV10 its class is unchecked against measurements; in CCSD(T) its class is unchecked against measurements", "CCSD(T)-corrected": -0.15, "RPA+rSE": -0.15, "RPA": -0.11, "r²SCAN+rVV10": -0.15, "rev-vdW-DF2": -0.16, "RPBE-D3": -0.15, "HSE06-D3": -0.21, "ωB97M-V": -0.19}, {"member": "SiCl4", "note": "0.8 per nm²; no bond to the surface; in r²SCAN+rVV10 its class is unchecked against measurements; in CCSD(T) its class is unchecked against measurements", "CCSD(T)-corrected": -0.3, "RPA+rSE": -0.29, "RPA": -0.25, "r²SCAN+rVV10": -0.3, "rev-vdW-DF2": -0.3, "RPBE-D3": -0.3, "HSE06-D3": -0.42, "ωB97M-V": -0.37}], "agreement": {"margin": 0.05, "all methods": {"on_each_member's_sign": {"agree": 2, "disagree": 0}, "on_each_pair's_order": {"agree": 1, "disagree": 0}}, "RPA+rSE against CCSD(T)-corrected": {"on_each_member's_sign": {"agree": 2, "disagree": 0}, "on_each_pair's_order": {"agree": 1, "disagree": 0}, "mean_difference": 0.005, "mean_absolute_difference_as_percent_of_the_mean_size": 2.2, "mean_absolute_difference_in_changes_between_members_as_percent_of_their_mean_size": 6.7}, "RPA against CCSD(T)-corrected": {"on_each_member's_sign": {"agree": 2, "disagree": 0}, "on_each_pair's_order": {"agree": 1, "disagree": 0}, "mean_difference": 0.045, "mean_absolute_difference_as_percent_of_the_mean_size": 20.0, "mean_absolute_difference_in_changes_between_members_as_percent_of_their_mean_size": 6.7}, "r²SCAN+rVV10 against CCSD(T)-corrected": {"on_each_member's_sign": {"agree": 2, "disagree": 0}, "on_each_pair's_order": {"agree": 1, "disagree": 0}, "mean_difference": 0.0, "mean_absolute_difference_as_percent_of_the_mean_size": 0.0, "mean_absolute_difference_in_changes_between_members_as_percent_of_their_mean_size": 0.0}, "rev-vdW-DF2 against CCSD(T)-corrected": {"on_each_member's_sign": {"agree": 2, "disagree": 0}, "on_each_pair's_order": {"agree": 1, "disagree": 0}, "mean_difference": -0.005, "mean_absolute_difference_as_percent_of_the_mean_size": 2.2, "mean_absolute_difference_in_changes_between_members_as_percent_of_their_mean_size": 6.7}, "RPBE-D3 against CCSD(T)-corrected": {"on_each_member's_sign": {"agree": 2, "disagree": 0}, "on_each_pair's_order": {"agree": 1, "disagree": 0}, "mean_difference": 0.0, "mean_absolute_difference_as_percent_of_the_mean_size": 0.0, "mean_absolute_difference_in_changes_between_members_as_percent_of_their_mean_size": 0.0}, "HSE06-D3 against CCSD(T)-corrected": {"on_each_member's_sign": {"agree": 2, "disagree": 0}, "on_each_pair's_order": {"agree": 1, "disagree": 0}, "mean_difference": -0.09, "mean_absolute_difference_as_percent_of_the_mean_size": 40.0, "mean_absolute_difference_in_changes_between_members_as_percent_of_their_mean_size": 40.0}, "ωB97M-V against CCSD(T)-corrected": {"on_each_member's_sign": {"agree": 2, "disagree": 0}, "on_each_pair's_order": {"agree": 1, "disagree": 0}, "mean_difference": -0.055, "mean_absolute_difference_as_percent_of_the_mean_size": 24.4, "mean_absolute_difference_in_changes_between_members_as_percent_of_their_mean_size": 20.0}}}]}